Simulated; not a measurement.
{"formula": "HfPdAl", "space_group": "P-62c", "property": "orbital make-up of the electronic states", "method": {"name": "r²SCAN, with Löwdin's projections of the states", "program": "our DFT code", "known_error": "In our tests on 61 crystals, our DFT code and VASP agreed within 0.05 eV on a centre and 1 point on a share nine times in ten, but another choice of orbitals often changes a share by 10 to 60% of itself, and typically moves a centre by 0.1 eV, or by 0.3 for an early metal's d and 0.7 for a metal's p."}, "notes": ["Our DFT code projects the states on free atoms' orbitals, made orthogonal by Löwdin's method, and our own script averages over energy, so counts and shares are approximate.", "A shell's centre is the mean energy of the middle 80% of its filled states, over all its element's atoms, and its marks are the means around their 10% and 90% points. Its count includes its share of the bonds, so a formally empty shell has one too.", "Energies are from the Fermi level, and states are counted down to −12 eV, or −17 for Hf 5d and Al 3p. A shell may have gaps between its marks, so its centre is a mean and needn't be a level. Weight in a distant band can pull a mark far out, and the centre too.", "Densities of states are of both spins, and are converged to about 5%, except beside narrow peaks and in dips. Those at the Fermi level are averaged over about 0.1 eV, so beside a steep edge they take in its tail.", "The rest of the states lies in shells that aren't named, such as most elements' outer s, or in no orbital, as between the atoms. Most metals' empty p shells aren't projected on, so their neighbours' counts and shares take in part of that weight.", "These states are calculated without spin–orbit coupling, which would split Hf 5d."], "structure": {"cell": {"a": 7.153, "c": 7.02}, "sites": [["Hf", "6h", 0.0193, 0.414, 0.25], ["Pd", "2b", 0, 0, 0.25], ["Pd", "4f", "1/3", "2/3", 0.5286], ["Al", "6g", 0.7415, 0, 0]], "relaxed_in": "r²SCAN", "starting_structure": "a guess, made by putting other elements into another crystal's structure, and relaxing or resizing it with learned potentials"}, "values": {"filled_shells": {"Hf 5d": {"electrons_per_atom": 2.9, "centre_eV": -2.52, "lower_mark_eV": -5.7, "upper_mark_eV": -0.4}, "Pd 4d": {"electrons_per_atom": 9.2, "centre_eV": -4.25, "lower_mark_eV": -5.4, "upper_mark_eV": -2.8}, "Al 3p": {"electrons_per_atom": 2.4, "centre_eV": -2.99, "lower_mark_eV": -6.4, "upper_mark_eV": -0.5}}, "states_at_the_fermi_level_per_eV_per_atom": 0.41, "mean_states_per_eV_per_atom_in_ranges_from_the_fermi_level": {"−1.5 to 0 eV": 0.58, "−0.3 to 0 eV": 0.46, "0 to 0.3 eV": 0.27, "0 to 1.5 eV": 0.52}, "shares_at_the_fermi_level_percent": {"Hf 5d": 58, "Al 3p": 17, "Pd 4d": 12, "the rest": 13}, "states_at_the_fermi_level_per_eV_per_atom_of_its_element": {"Hf 5d": 0.72, "Pd 4d": 0.14, "Al 3p": 0.21}}, "ground_state": {"method": "r²SCAN", "program": "our DFT code", "energy_above_hull_meV_per_atom": 0, "magnetic_order": "none"}, "notes_on_the_results": {"notes": ["Within 1.5 eV of the Fermi level the density of states, per eV and atom and averaged over about 0.1 eV, is highest (0.82) at the upper end of that range. Within 1.5 eV of the Fermi level it is lowest (0.23) at +0.20 eV."]}, "run_times": {"this_property": ["Our DFT code, r²SCAN single point with density of states (18 atoms, 180 k-points, 1,210-point k-mesh for the density of states): 1.9 min on 16 vCPUs (Intel Xeon)."]}}